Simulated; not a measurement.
{"series": "A film of a polar (Pca2₁) fluorite-type crystal (001), 8 cation planes thick, at the polar bulk's lattice, between Mo(110) electrodes, polarised upwards, with one O moved from the film's outermost layer into the electrode at the bottom face", "what_changes": "the film", "about": "These values are gathered from the members' own records, and the series may have further members that aren't given here. A pair of members is compared in the methods that have both. The methods disagree on it if two put it in opposite orders, each by more than any stated margin, and it's otherwise too close to tell if one is within that margin. Signs are counted likewise. A percentage is null where the mean size is within the margin. Agreement between methods doesn't show that they're right.", "quantities": [{"quantity": "the energy to make the defect, in eV", "methods_and_checks": ["Each is a shorted, periodic stack at 0 K, relaxed in r²SCAN+rVV10 in VASP from one domain, with interfaces that the learned potential PET-MAD proposed. The other methods are single points on that structure. The electrodes are strained onto the film, by amounts and in cells that can differ between members. An alloy is one ordered arrangement. A stack with an electrode of pure Fe, Co or Ni has collinear spin, and any other has no spin, even if it's magnetic. A defect can trade electrons with the electrodes, and a charged one is then a sheet of charge, which can cost more than a dilute one would. Against measurements of which electrode takes more oxygen from Hf₀.₅Zr₀.₅O₂, three of four pairs are in the right order, which just misses our mark. TiN rightly comes before RuO₂, Mo and Pt, but W wrongly comes after Pt, by 0.3 eV (9%). Faces of nearly the same energy can have very different barriers, and the search can miss a lower one. Between HfO₂, Hf₀.₅Zr₀.₅O₂ and ZrO₂ on one electrode, beyond the usual shift between those films, 30% of the barriers differed by over 0.25 eV (14% of their mean), and the worst by 2.5 eV, which can reverse the change on switching. So such a difference may come from the face that was found, and not from the film or electrode."], "members": [{"member": "HfO₂", "note": "There is one in 79 Å², and the emptied site is -1.1 Å above the bottom cation plane and the atom is -3.5 Å above the bottom cation plane. Its cell has 79 Å², with an electrode strained by up to 2%.", "r²SCAN+rVV10": 3.02, "PBEsol": 2.72, "LDA": 2.58, "RPBE": 2.95}, {"member": "Hf₀.₅Zr₀.₅O₂", "note": "There is one in 79 Å², and the emptied site is -1.1 Å above the bottom cation plane and the atom is -3.6 Å above the bottom cation plane. Its cell has 79 Å², with an electrode strained by up to 3%.", "r²SCAN+rVV10": 2.55, "PBEsol": 2.25, "LDA": 2.09, "RPBE": 2.55}, {"member": "ZrO₂", "note": "There is one in 80 Å², and the emptied site is -1.5 Å above the bottom cation plane and the atom is -3.5 Å above the bottom cation plane. Its cell has 80 Å², with an electrode strained by up to 3%.", "r²SCAN+rVV10": 2.94, "PBEsol": 2.88, "LDA": 2.82, "RPBE": 2.92}], "agreement": {"margin": 0.05, "all methods": {"on_each_member's_sign": {"agree": 3, "disagree": 0}, "on_each_pair's_order": {"agree": 2, "disagree": 1}}, "PBEsol against r²SCAN+rVV10": {"on_each_member's_sign": {"agree": 3, "disagree": 0}, "on_each_pair's_order": {"agree": 2, "disagree": 1}, "mean_difference": -0.22, "mean_absolute_difference_as_percent_of_the_mean_size": 7.8, "mean_absolute_difference_in_changes_between_members_as_percent_of_their_mean_size": 51.1}, "LDA against r²SCAN+rVV10": {"on_each_member's_sign": {"agree": 3, "disagree": 0}, "on_each_pair's_order": {"agree": 2, "disagree": 1}, "mean_difference": -0.34, "mean_absolute_difference_as_percent_of_the_mean_size": 12.0, "mean_absolute_difference_in_changes_between_members_as_percent_of_their_mean_size": 72.3}, "RPBE against r²SCAN+rVV10": {"on_each_member's_sign": {"agree": 3, "disagree": 0}, "on_each_pair's_order": {"agree": 2, "disagree": 0, "too_close_to_tell": 1}, "mean_difference": -0.03, "mean_absolute_difference_as_percent_of_the_mean_size": 1.1, "mean_absolute_difference_in_changes_between_members_as_percent_of_their_mean_size": 14.9}}}]}